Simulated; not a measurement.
{"formula": "FrNa2P", "space_group": "Pmmn", "property": "effective masses", "method": {"name": "r²SCAN+rVV10 without spin–orbit coupling or phonons, as the bare bands' conductivity masses, averaged over each edge's carriers at 300 K", "program": "The DFT code and BoltzTraP2 26.3.1", "known_error": "In our tests against HSE06 with spin–orbit coupling, r²SCAN's mean masses were 8% off for the electrons of 12 semiconductors and 13% off for the holes of nine, which were mostly too light."}, "notes": ["A carrier's mass is the harmonic mean over directions.", "The distance to the next band is the least at one k-point, among the states within 0.1 eV of the edge.", "Coordinates of k are in the reciprocal axes of the conventional cell.", "The remaining notes are on the crystal's structure and ground state.", "Nearly all the compounds of Fr from which the hull is built are copies of like elements' compounds, so a missing competing phase is likelier than usual."], "caution": "The crystal's structure or ground state is in some doubt; see the notes after the results.", "values": {"electron_mass_mₑ": 0.14, "electron_masses_by_direction_mₑ": {"along c": 0.12, "along a": 0.14, "along b": 0.16}, "electron_density_of_states_mass_mₑ": 0.13, "effective_density_of_conduction_states_at_300_K_per_cm3": 1.1e+18, "conduction_bottom_at": "Γ", "distance_to_the_next_conduction_band_eV": 0.84, "hole_mass_mₑ": 1.3, "hole_masses_by_direction_mₑ": {"along a": 0.59, "along b": 2.5, "along c": 5.4}, "hole_density_of_states_mass_mₑ": 2.2, "effective_density_of_valence_states_at_300_K_per_cm3": 8.4e+19, "valence_top_at": "zone-boundary point k = (0, 0, 0.5)", "distance_to_the_next_valence_band_eV": 0.0}, "structure": {"origin_choice": 2, "cell": {"a": 4.947, "b": 6.997, "c": 7.38}, "sites": [["Fr", "2a", 0.25, 0.25, 0.0742], ["Na", "4e", 0.25, 0.0379, 0.6031], ["P", "2b", 0.25, 0.75, 0.3198]], "relaxed_in": "r²SCAN+rVV10", "starting_structure": "a guess, made by putting other elements into another crystal's structure, with its cell estimated from like compounds, by learned potentials and a fit to DFT's volumes"}, "ground_state": {"method": "r²SCAN+rVV10", "program": "dft", "energy_above_hull_meV_per_atom": 3, "magnetic_order": "none"}, "notes_on_the_results": {"notes": ["The remaining notes are on the crystal's structure and ground state.", "In r²SCAN+rVV10, a gap as narrow as this crystal's is often half the real one, or less."]}, "run_times": {"this_property": ["r²SCAN+rVV10 single point with band energies (8 atoms, 90 k-points, bands at 48 k-points): 32 s on 4 vCPUs (Intel Xeon).", "r²SCAN+rVV10 single point with band energies, 5 runs (8 atoms, 90 k-points): from 16 s (bands at 252 k-points) to 20 s (bands at 320 k-points) on 16 vCPUs, summing to 92 s.", "BoltzTraP2, band interpolation and Boltzmann transport (8 atoms, 5 bands, 695 irreducible k-points): 23 s on 4 vCPUs (AMD EPYC).", "Together these used 28 vCPU-minutes."]}}